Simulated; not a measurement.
{"series": "Pairs of Be on a site of Si with a defect on a site of Si in 4H-SiC, at the charge -1", "what_changes": "the partner", "about": "These values are gathered from the members' own records, and the series may have further members that aren't given here. A pair of members is compared in the methods that have both. The methods disagree on it if two put it in opposite orders, each by more than any stated margin, and it's otherwise too close to tell if one is within that margin. Signs are counted likewise. A percentage is null where the mean size is within the margin. Agreement between methods doesn't show that they're right.", "quantities": [{"quantity": "the relaxation volume with the Fermi level tied to the valence band's edge, in Å³", "methods_and_checks": ["Plane-wave PAW DFT, from supercells' stresses, with each method on its own lattice. Against measurements, and as a share of their mean size, HSE06 missed the volumes of 12 dopants in Si, Ge, GaAs and diamond by 20% on average, the pressure shifts of 16 levels in Si, Ge, GaAs and InP by 19%, and the traceless dipoles of 6 defects in Si and diamond by 26%, with every clear sign right. Most of those levels' shifts are largely the band's own. No other host was checked, and so no oxide or nitride."], "members": [{"member": "Al on a site of Si", "HSE06": 3.3, "DD-r²SCAN": 3.6, "r²SCAN": 2.8}, {"member": "As on a site of Si", "HSE06": 0.8, "DD-r²SCAN": 1.0, "r²SCAN": 1.0}, {"member": "B on a site of Si", "HSE06": -5.8, "DD-r²SCAN": -5.5, "r²SCAN": -5.9}, {"member": "Be on a site of Si", "HSE06": -0.2, "DD-r²SCAN": 0.1, "r²SCAN": -1.2, "HSEsol": -0.5}, {"member": "Ga on a site of Si", "HSE06": 3.7, "DD-r²SCAN": 4.1, "HSEsol": 3.2}, {"member": "Mg on a site of Si", "HSE06": 5.6, "DD-r²SCAN": 6.6, "r²SCAN": 5.8, "HSEsol": 5.1}, {"member": "P on a site of Si", "HSE06": -3.7, "DD-r²SCAN": -3.4, "r²SCAN": -3.6}, {"member": "Sc on a site of Si", "HSE06": 3.6, "DD-r²SCAN": 4.1, "HSEsol": 3.1}, {"member": "Ti on a site of Si", "HSE06": 4.7, "DD-r²SCAN": 5.0, "r²SCAN": 4.6}, {"member": "vanadium on a site of Si", "HSE06": 0.8, "DD-r²SCAN": 1.0, "r²SCAN": 1.0}], "agreement": {"margin": 0.7, "all methods": {"on_each_member's_sign": {"agree": 9, "disagree": 0, "too_close_to_tell": 1}, "on_each_pair's_order": {"agree": 41, "disagree": 0, "too_close_to_tell": 4}}, "DD-r²SCAN against HSE06": {"on_each_member's_sign": {"agree": 9, "disagree": 0, "too_close_to_tell": 1}, "on_each_pair's_order": {"agree": 41, "disagree": 0, "too_close_to_tell": 4}, "mean_difference": 0.38, "mean_absolute_difference_as_percent_of_the_mean_size": 11.8, "mean_absolute_difference_in_changes_between_members_as_percent_of_their_mean_size": 5.1}, "r²SCAN against HSE06": {"on_each_member's_sign": {"agree": 7, "disagree": 0, "too_close_to_tell": 1}, "on_each_pair's_order": {"agree": 27, "disagree": 0, "too_close_to_tell": 1}, "mean_difference": -0.125, "mean_absolute_difference_as_percent_of_the_mean_size": 9.6, "mean_absolute_difference_in_changes_between_members_as_percent_of_their_mean_size": 9.8}, "HSEsol against HSE06": {"on_each_member's_sign": {"agree": 3, "disagree": 0, "too_close_to_tell": 1}, "on_each_pair's_order": {"agree": 5, "disagree": 0, "too_close_to_tell": 1}, "mean_difference": -0.45, "mean_absolute_difference_as_percent_of_the_mean_size": 13.7, "mean_absolute_difference_in_changes_between_members_as_percent_of_their_mean_size": 3.4}}}]}